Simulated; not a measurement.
{"series": "Light impurities in WSi₂, at W vacancies", "what_changes": "the guest", "about": "These values are gathered from the members' own records, and the series may have further members that aren't given here. A pair of members is compared in the methods that have both. The methods disagree on it if two put it in opposite orders, each by more than any stated margin, and it's otherwise too close to tell if one is within that margin. Signs are counted likewise. A percentage is null where the mean size is within the margin. Agreement between methods doesn't show that they're right.", "quantities": [{"quantity": "the static solution energy from the guest's element, with the removed atom going to its own pure element, in eV", "methods_and_checks": ["Calculated in VASP, in an ideal crystal, at r²SCAN's structures, which began from learned potentials' searches. The other methods are single points. We found no sound measurement for this sort of guest and host, so these values are unchecked."], "members": [{"member": "H", "note": "The guest's element is taken as H₂ gas. Its own record lists a doubt.", "r²SCAN": 3.93, "r²SCAN+rVV10": 3.98, "PBEsol": 3.72, "RPBE": 3.69}, {"member": "He", "note": "The guest's element is taken as He gas. Its own record lists a doubt.", "r²SCAN": 4.59, "r²SCAN+rVV10": 4.63, "PBEsol": 4.31, "RPBE": 4.29}, {"member": "B", "note": "The guest's element is taken as α-rhombohedral B. Its own record lists a doubt.", "r²SCAN": 5.17, "r²SCAN+rVV10": 5.27, "PBEsol": 5.1, "RPBE": 4.76}, {"member": "C", "note": "The guest's element is taken as diamond, which is not its standard state. Its own record lists a doubt.", "r²SCAN": 6.01, "r²SCAN+rVV10": 6.09, "PBEsol": 5.92, "RPBE": 5.54}, {"member": "N", "note": "The guest's element is taken as N₂ gas. Its own record lists a doubt.", "r²SCAN": 3.77, "r²SCAN+rVV10": 3.72, "PBEsol": 3.58, "RPBE": 3.88}, {"member": "O", "note": "The guest's element is taken as O₂ gas. Its own record lists a doubt.", "r²SCAN": 1.13, "r²SCAN+rVV10": 1.09, "PBEsol": 1.09, "RPBE": 1.35}, {"member": "F", "note": "The guest's element is taken as F₂ gas. Its own record lists a doubt.", "r²SCAN": 1.48, "r²SCAN+rVV10": 1.47, "PBEsol": 1.59, "RPBE": 1.7}, {"member": "P", "note": "The guest's element is taken as P₂ gas, which is not its standard state. Its own record lists a doubt.", "r²SCAN": 4.47, "r²SCAN+rVV10": 4.31, "PBEsol": 3.67, "RPBE": 4.08}, {"member": "S", "note": "The guest's element is taken as S₂ gas, which is not its standard state. Its own record lists a doubt.", "r²SCAN": 4.7, "r²SCAN+rVV10": 4.54, "PBEsol": 3.96, "RPBE": 4.43}, {"member": "Cl", "note": "The guest's element is taken as Cl₂ gas. Its own record lists a doubt.", "r²SCAN": 6.04, "r²SCAN+rVV10": 5.9, "PBEsol": 5.5, "RPBE": 5.9}, {"member": "Br", "note": "The guest's element is taken as Br₂ gas, which is not its standard state. In the lowest interstitial at least one of the host's atoms has left its own site, which may take a high barrier. The values assume that such an atom stays near, though it may go off altogether and leave the guest with a vacancy. By the quicker settings, the guest in the undisturbed crystal lies about 1.0 eV higher, and would have a higher solution energy, a stronger binding to vacancies and perhaps a lower barrier, by up to that much. Its own record lists a doubt.", "r²SCAN": 7.7, "r²SCAN+rVV10": 7.54, "PBEsol": 6.9, "RPBE": 7.38}, {"member": "I", "note": "The guest's element is taken as I₂ gas, which is not its standard state. In the lowest interstitial at least one of the host's atoms has left its own site, which may take a high barrier. The values assume that such an atom stays near, though it may go off altogether and leave the guest with a vacancy. Its own record lists a doubt.", "r²SCAN": 10.13, "r²SCAN+rVV10": 9.9, "PBEsol": 8.9, "RPBE": 9.4}], "agreement": {"margin": 0.03, "all methods": {"on_each_member's_sign": {"agree": 12, "disagree": 0}, "on_each_pair's_order": {"agree": 62, "disagree": 4}}, "r²SCAN+rVV10 against r²SCAN": {"on_each_member's_sign": {"agree": 12, "disagree": 0}, "on_each_pair's_order": {"agree": 64, "disagree": 1, "too_close_to_tell": 1}, "mean_difference": -0.0567, "mean_absolute_difference_as_percent_of_the_mean_size": 2.1, "mean_absolute_difference_in_changes_between_members_as_percent_of_their_mean_size": 4.7}, "PBEsol against r²SCAN": {"on_each_member's_sign": {"agree": 12, "disagree": 0}, "on_each_pair's_order": {"agree": 63, "disagree": 2, "too_close_to_tell": 1}, "mean_difference": -0.407, "mean_absolute_difference_as_percent_of_the_mean_size": 8.6, "mean_absolute_difference_in_changes_between_members_as_percent_of_their_mean_size": 16.9}, "RPBE against r²SCAN": {"on_each_member's_sign": {"agree": 12, "disagree": 0}, "on_each_pair's_order": {"agree": 64, "disagree": 1, "too_close_to_tell": 1}, "mean_difference": -0.227, "mean_absolute_difference_as_percent_of_the_mean_size": 6.5, "mean_absolute_difference_in_changes_between_members_as_percent_of_their_mean_size": 11.9}}}, {"quantity": "the static binding energy of an interstitial guest to the vacancy, positive where they attract, in eV", "methods_and_checks": ["Calculated in VASP, in an ideal crystal, at r²SCAN's structures, which began from learned potentials' searches. The other methods are single points. We found no sound measurement for this sort of guest and host, so these values are unchecked."], "members": [{"member": "H", "note": "Its own record lists a doubt.", "r²SCAN": 0.77, "r²SCAN+rVV10": 0.76, "PBEsol": 0.63, "RPBE": 0.68}, {"member": "He", "note": "Its own record lists a doubt.", "r²SCAN": 4.48, "r²SCAN+rVV10": 4.51, "PBEsol": 4.2, "RPBE": 4.21}, {"member": "B", "note": "Its own record lists a doubt.", "r²SCAN+rVV10": 0.81, "PBEsol": 0.8, "RPBE": 0.81}, {"member": "C", "note": "Its own record lists a doubt.", "r²SCAN": 1.97, "r²SCAN+rVV10": 2.01, "PBEsol": 1.69, "RPBE": 1.63}, {"member": "N", "note": "Its own record lists a doubt.", "r²SCAN": 2.67, "r²SCAN+rVV10": 2.71, "PBEsol": 2.27, "RPBE": 2.2}, {"member": "O", "note": "Its own record lists a doubt.", "r²SCAN": 3.56, "r²SCAN+rVV10": 3.59, "PBEsol": 3.19, "RPBE": 3.16}, {"member": "F", "note": "Its own record lists a doubt.", "r²SCAN": 4.58, "r²SCAN+rVV10": 4.65, "PBEsol": 4.47, "RPBE": 4.34}, {"member": "P", "note": "Its own record lists a doubt.", "r²SCAN": 4.42, "r²SCAN+rVV10": 4.52, "PBEsol": 4.69, "RPBE": 4.36}, {"member": "S", "note": "Its own record lists a doubt.", "r²SCAN": 5.11, "r²SCAN+rVV10": 5.23, "PBEsol": 4.92, "RPBE": 4.6}, {"member": "Cl", "note": "Its own record lists a doubt.", "r²SCAN": 6.07, "r²SCAN+rVV10": 6.18, "PBEsol": 5.75, "RPBE": 5.5}, {"member": "Br", "note": "In the lowest interstitial at least one of the host's atoms has left its own site, which may take a high barrier. The values assume that such an atom stays near, though it may go off altogether and leave the guest with a vacancy. By the quicker settings, the guest in the undisturbed crystal lies about 1.0 eV higher, and would have a higher solution energy, a stronger binding to vacancies and perhaps a lower barrier, by up to that much. Its own record lists a doubt.", "r²SCAN": 6.27, "r²SCAN+rVV10": 6.39, "PBEsol": 6.34, "RPBE": 5.89}, {"member": "I", "note": "In the lowest interstitial at least one of the host's atoms has left its own site, which may take a high barrier. The values assume that such an atom stays near, though it may go off altogether and leave the guest with a vacancy. Its own record lists a doubt.", "r²SCAN": 5.33, "r²SCAN+rVV10": 5.46, "PBEsol": 5.55, "RPBE": 5.15}]}]}